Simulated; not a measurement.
{"property": "nucleation of a metal on a surface: a small cluster, flat against heaped", "metal": "Cu", "atoms": 4, "substrate": "bare hexagonal La₂O₃(0001)", "series": ["Cu clusters on bare hexagonal La₂O₃(0001), by the number of atoms", "Clusters of 4 atoms on bare hexagonal La₂O₃(0001), by the metal", "Clusters of 4 Cu atoms, by the substrate"], "slab": "The slab was cut from the bulk crystal, with 2 layers of five planes, of which the lowest is held. Its back is bare and relaxed. Its cell has 90 atoms.", "method": "Plane-wave PAW DFT, with a dipole correction, a 2×2 k-mesh and 0.03 eV of Gaussian smearing, from which the energies are extrapolated to none. r²SCAN+rVV10 (cutoff 570 eV) chose the structures. PBEsol (510 eV) and rev-vdW-DF2 (510 eV) relaxed those again wherever they give a value, with no wider search. All are on r²SCAN+rVV10's lattice. HSE06+D3(BJ) (510 eV) gives single points on r²SCAN+rVV10's structures. In the DFT code each final energy had a search for lower electronic states with collinear spins, which doesn't try every magnetic order. There is no spin–orbit, zero-point or thermal term, and no vibrations were calculated. The free atom is in each method's lowest state, which needn't be the real atom's.", "search": "The learned potentials PET-MAD-S v1.6.0 and PET-OMat-S v1.0.0 (with D3) and a third one relaxed 450 random, grown and altered starts, and any that split or came within 4.3 Å of its periodic image was dropped. r²SCAN+rVV10 at 450 eV on a 1×1 k-mesh shifted off Γ began to relax 16 of their low structures, and went on with 7, of which 4 had the full settings. A potential also chose some of the relaxations' steps, but every structure here ends on DFT's own forces (at most 0.06 eV/Å, or 0.08 in the other relaxed methods).", "definitions": "A cluster is heaped if an atom sits on top of others, or stands over 1.2 Å above one and clearly further from the slab, so an upright one counts. Any other is called flat, and can be tilted, puckered or even three-dimensional. Either may be a saddle. One under which a bond of the slab has parted counts apart, as reacted. Reactions, alloying and defects weren't searched for. But for their difference, the energies are of the lower of flat and heaped, and a positive binding is a gain.", "known_errors": "This method missed our own marks against measurements. In r²SCAN+rVV10, dimers' binding on metals had a median error of 47% (0.09 eV; always guessing the measured median gives 34%), too strong in 6 of 14, with the right sign in 10 of 11 changes over 0.1 eV. Lone atoms' binding, nearly all on metals, had a median error of 26% (0.53 eV; always guessing the measured median gives 15%), too strong in 21 of 26, with the right sign in 48 of 62 changes over 0.1 eV. Whether the flat cluster of six is the lower gave the observed wetting in 50 of 59 pairs, and wrongly said 'wets' in 9 and 'does not wet' in 0, while guessing that metals alone are wetted gets 50. No nitride, silica or passivated face was among these. A search of twice the effort from another seed, on 25 random pairs of this sort, ended over 0.1 eV lower for 8 of 129 structures and as much higher for 1 (by at most 1.2 eV, or 11% of that one's binding against free atoms). It found 6 forms that the first hadn't, and missed 3. With a denser mesh (and a metal one layer thicker) or a wider sheet, the binding per atom of 12 clusters of four against free atoms moved by at most 0.09 eV (2%). Heaped less flat moved by at most 0.11 eV (10% of its mean size), but for one case whose new search missed the lowest heap, by 2.0 eV.", "energies_eV": {"heaped less flat, for the whole cluster (positive if flat is lower)": {"r²SCAN+rVV10": 0.34, "PBEsol": 0.32, "rev-vdW-DF2": 0.2, "HSE06+D3(BJ)": 0.25}, "binding per atom, against lone adatoms": {"r²SCAN+rVV10": 1.2, "PBEsol": 1.34, "rev-vdW-DF2": 1.18, "HSE06+D3(BJ)": 1.1}, "binding of the last atom, against a lone adatom": {"r²SCAN+rVV10": 1.82, "PBEsol": 2.03, "rev-vdW-DF2": 1.81}, "energy per atom over the bulk metal": {"r²SCAN+rVV10": 1.54, "PBEsol": 1.49, "rev-vdW-DF2": 1.34}, "binding per atom, against free atoms": {"r²SCAN+rVV10": 2.6, "PBEsol": 2.59, "rev-vdW-DF2": 2.26, "HSE06+D3(BJ)": 2.21}, "binding against two clusters, of 2 and 2 atoms": {"r²SCAN+rVV10": 1.43, "PBEsol": 1.45, "rev-vdW-DF2": 1.28, "HSE06+D3(BJ)": 1.31}}, "agreement_on_the_sign": {"heaped less flat, for the whole cluster (positive if flat is lower)": "all 4 methods agree", "binding per atom, against lone adatoms": "all 4 methods agree"}, "structures_in_r²SCAN+rVV10": {"surface_cell_ang": [[11.79, 0.0], [-5.89, 10.21]], "flat": {"shape": "planar", "raised_atoms": 0, "distances_between_neighbours_ang": [2.27, 2.37, 2.37, 2.38, 2.39], "each_atom's_nearest_in_the_slab_ang": ["O 1.95", "O 1.93", "O 1.93", "La 3.07, O 3.45"], "heights_over_the_clean_slab's_highest_atom_but_H_ang": [1.71, 1.8, 1.8, 2.37], "largest_move_of_a_slab_atom_but_H_ang": 0.65, "bader_charge_e": -0.02, "atoms'_Hirshfeld_moments_muB": [0.0, 0.0, 0.0, 0.0], "moment_of_the_cell_muB": 0.0, "highest_filled_and_lowest_empty_level_on_the_mesh_from_the_vacuum_eV": [-4.23, -2.61], "binding_within_the_cluster_lifted_off_and_frozen_eV": 6.73, "binding_of_that_frozen_cluster_to_the_slab_eV": 3.67, "distance_to_its_periodic_image_ang": 8.5, "atoms_from_its_middle_ang": ["Cu 0.00 2.06 -0.21", "Cu -1.14 -0.01 -0.12", "Cu 1.14 -0.01 -0.12", "Cu -0.01 -2.04 0.44"], "nearest_slab_atoms_ang": ["O -2.08 -0.25 -1.78", "O 2.08 -0.25 -1.78", "O 0.00 3.26 -1.75", "La 0.00 -1.40 -2.56", "La 2.00 2.02 -2.51", "La -1.99 2.02 -2.51"]}, "heaped": {"shape": "planar", "raised_atoms": 1, "distances_between_neighbours_ang": [2.23, 2.31, 2.37, 2.38, 2.43], "each_atom's_nearest_in_the_slab_ang": ["O 1.87", "O 3.86", "O 1.90", "La 3.19, O 3.33, O 3.63"], "heights_over_the_clean_slab's_highest_atom_but_H_ang": [1.73, 3.17, 1.81, 2.59], "largest_move_of_a_slab_atom_but_H_ang": 0.33, "bader_charge_e": -0.05, "atoms'_Hirshfeld_moments_muB": [0.0, 0.0, 0.0, 0.0], "moment_of_the_cell_muB": 0.0, "highest_filled_and_lowest_empty_level_on_the_mesh_from_the_vacuum_eV": [-4.2, -2.72], "binding_within_the_cluster_lifted_off_and_frozen_eV": 6.69, "binding_of_that_frozen_cluster_to_the_slab_eV": 3.38, "distance_to_its_periodic_image_ang": 8.5, "atoms_from_its_middle_ang": ["Cu -0.33 0.95 -0.60", "Cu 0.13 -0.68 0.84", "Cu -1.69 -1.07 -0.51", "Cu 1.89 0.80 0.27"], "nearest_slab_atoms_ang": ["O -0.54 1.92 -2.18", "O -2.55 -1.59 -2.13", "La 1.53 0.75 -2.90", "La -2.50 0.74 -2.95", "La -0.51 -2.69 -2.94", "O 3.48 1.90 -2.44"]}}, "states_in_HSE06+D3(BJ)": {"flat": {"moment_of_the_cell_muB": 0.0, "highest_filled_and_lowest_empty_level_on_the_mesh_from_the_vacuum_eV": [-4.3, -2.16]}, "heaped": {"moment_of_the_cell_muB": 0.0, "highest_filled_and_lowest_empty_level_on_the_mesh_from_the_vacuum_eV": [-4.23, -2.29]}, "clean slab": {"band_edges_from_the_vacuum_on_a_3x3_mesh_through_Gamma_eV": [-6.39, -1.05]}, "D3's_part_of_heaped_less_flat_which_can_jump_with_coordination_eV": 0.15}, "lone_adatom": {"binding_against_the_free_atom_eV": {"r²SCAN+rVV10": 1.4, "PBEsol": 1.25, "rev-vdW-DF2": 1.08, "HSE06+D3(BJ)": 1.11}, "in_r²SCAN+rVV10": {"each_atom's_nearest_in_the_slab_ang": ["O 1.87"], "heights_over_the_clean_slab's_highest_atom_but_H_ang": [1.88], "largest_move_of_a_slab_atom_but_H_ang": 0.09, "bader_charge_e": -0.08, "atoms'_Hirshfeld_moments_muB": [0.8], "moment_of_the_cell_muB": 1.0, "highest_filled_and_lowest_empty_level_on_the_mesh_from_the_vacuum_eV": [-4.04, -2.59]}}, "free_atom's_unpaired_electrons": {"r²SCAN+rVV10": 1.0, "PBEsol": 1.0, "rev-vdW-DF2": 1.0, "HSE06+D3(BJ)": 1.0}, "bulk_metal_cohesive_energy_eV": {"r²SCAN+rVV10": 4.14, "PBEsol": 4.08, "rev-vdW-DF2": 3.6}, "clean_slab_in_r²SCAN+rVV10": {"band_edges_from_the_vacuum_on_a_3x3_mesh_through_Gamma_eV": [-5.77, -1.35]}, "other_runs": "Those of the lone adatom, the clean slab and the other references are in this pair's record of two atoms, and each smaller cluster's in its own.", "run_times": ["relaxations with a learned potential, and not DFT, 5 runs (94 atoms): 1 to 10 s each on one shared H100.", "search for a cluster's structures on the learned potential PET-MAD-S v1.6.0 (94 atoms): 516 s on 8 vCPUs (Intel Xeon).", "search for a cluster's structures on the learned potential PET-OMat-S v1.0.0 (94 atoms): 230 s on 8 vCPUs (Intel Xeon).", "r²SCAN+rVV10 points of a first look at a cluster, in the DFT code, 8 runs (94 atoms): 191 to 382 s each on 8 vCPUs (AMD EPYC, AMD EPYC 9755, Intel Xeon).", "r²SCAN+rVV10 points of a first look at a cluster (first steps chosen on PET-MAD-S v1.6.0, corrected to them), in the DFT code, 2 runs (94 atoms): 315 to 460 s each on 8 vCPUs (AMD EPYC 9755).", "r²SCAN+rVV10 points of a first look at a cluster (first steps chosen on PET-OMat-S v1.0.0, corrected to them), in the DFT code, 6 runs (94 atoms): 313 to 532 s each on 8 vCPUs (AMD EPYC 9755, Intel Xeon).", "r²SCAN+rVV10 points that relax a cluster, in the DFT code, 5 runs (94 atoms): 78 to 152 s each on 8 vCPUs (Intel Xeon).", "r²SCAN+rVV10 points that relax a cluster (first steps chosen on PET-OMat-S v1.0.0, corrected to them), in the DFT code, 2 runs (94 atoms): 328 to 341 s each on 8 vCPUs (AMD EPYC 9755, Intel Xeon).", "r²SCAN+rVV10 points that relax a cluster, with the search for lower states (first steps chosen on PET-OMat-S v1.0.0, corrected to them), in the DFT code (94 atoms): 843 s on 16 vCPUs (AMD EPYC).", "r²SCAN+rVV10 points that relax a cluster, with the search for lower states, in the DFT code, 3 runs (94 atoms): 620 to 1,281 s each on 16 vCPUs (AMD EPYC, Intel Xeon).", "PBEsol points that relax a cluster, with the search for lower states (first steps chosen on PET-OMat-S v1.0.0, corrected to them), in the DFT code (94 atoms): 441 s on 16 vCPUs (Intel Xeon Platinum 8488C).", "rev-vdW-DF2 points that relax a cluster, with the search for lower states (first steps chosen on PET-OMat-S v1.0.0, corrected to them), in the DFT code (94 atoms): 285 s on 16 vCPUs (AMD EPYC).", "HSE06+D3(BJ) single point of a cluster on its slab, with the search for lower states, in the DFT code, 2 runs (94 atoms): 3,910 to 4,103 s each on 32 vCPUs (AMD EPYC 9755).", "r²SCAN+rVV10 single points of a cluster lifted off its slab, with the search for lower states, in the DFT code, 2 runs (4 atoms): 80 to 139 s each on 8 vCPUs (AMD EPYC, AMD EPYC 9755).", "PBEsol points that relax a cluster, with the search for lower states, in the DFT code (94 atoms): 316 s on 16 vCPUs (AMD EPYC).", "rev-vdW-DF2 points that relax a cluster, with the search for lower states, in the DFT code (94 atoms): 182 s on 16 vCPUs (AMD EPYC)."]}